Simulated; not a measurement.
{"formula": "Rb4OsN3", "space_group": "P-1", "property": "altermagnetism and spin splitting", "method": {"name": "r²SCAN+rVV10", "program": "dft", "known_error": "Its classing of a given order agreed with a second analysis for all 137 antiferromagnets in our tests, so it is as sure as the calculated order and structure."}, "notes": ["The values leave out spin–orbit coupling.", "The remaining notes are on the crystal's structure and ground state.", "r²SCAN+rVV10 can choose the wrong magnetic order, or give one to a crystal that really has none."], "caution": "The crystal's structure or ground state is in some doubt; see the notes after the results.", "values": {"is_altermagnet": false, "largest_spin_moment_within_a_sphere_μB": 0.23}, "structure": {"cell": {"a": 6.803, "b": 6.897, "c": 9.98, "alpha": 80.26, "beta": 71.01, "gamma": 62.31}, "sites": [["Rb", "2i", 0.0432, 0.2818, 0.3922], ["Rb", "2i", 0.2118, 0.2089, -0.0002], ["Rb", "2i", 0.2649, 0.6697, 0.1257], ["Rb", "2i", 0.488, 0.2185, 0.6215], ["Os", "2i", 0.3077, 0.8087, 0.7545], ["N", "2i", 0.144, 1.0285, 0.6556], ["N", "2i", 0.2635, 0.5666, 0.8185], ["N", "2i", 0.4759, 0.1789, 0.1802]], "relaxed_in": "r²SCAN+rVV10", "starting_structure": "a guess, made by putting other elements into another crystal's structure, and relaxing or resizing it with learned potentials"}, "ground_state": {"method": "r²SCAN+rVV10", "program": "dft", "energy_above_hull_meV_per_atom": 0, "magnetic_order": "antiferromagnetic"}, "notes_on_the_results": {"notes": ["In the calculated order, spins are opposed in all of the Os–Os pairs at 5.41 Å and in all at 5.73 Å. The real crystal's pattern can be another.", "It isn't an altermagnet, since an inversion takes one spin's atoms to the other's, which makes the two spins' bands the same at every k-point. None of the orders that were searched is one.", "The remaining notes are on the crystal's structure and ground state.", "In r²SCAN+rVV10, a gap as narrow as this crystal's is often half the real one, or less."]}}